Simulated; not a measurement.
{"material": "amorphous Si₆₀Al₃₂Y₈ oxynitride with 10% N", "family": "silicate, aluminate and oxynitride glasses", "design": {"Al": 32, "Mg": 0, "Sr": 0, "La": 0, "Y": 8, "Sc": 0, "Ta": 0, "Ti": 0, "nitrogen": 10}, "nominal_atomic_percent": {"Si": 22.11, "Al": 11.79, "Y": 2.95, "O": 56.84, "N": 6.32}, "method": "One small cell of this glass, which a learned potential quenched from the melt. r²SCAN in the DFT code relaxed the atoms without spin, in a cell whose volume the potential had set, and HSE06 was run on the result. A gap lies between a cell's highest filled and lowest empty levels at Γ, so tail and defect states count. The formation energy is from the elements' crystals and O₂ and N₂ molecules, with no correction. The quench is many orders of magnitude faster than any real melt's, and the glass has no hydrogen or pores, so a deposited film may be denser or lighter. This composition may crystallise, unmix or lose nitrogen when it is really melted.", "check_against_measurements": "None of these values has been checked against measurements.", "atoms_in_the_cell": {"Al": 10, "N": 5, "O": 46, "Si": 17, "Y": 3}, "shows_crystalline_order": false, "formation_energy_ev_per_atom": -2.862, "r2scan_gap_ev": 4.193, "hse06_gap_ev": 5.178, "relaxation": {"converged": true, "steps": 8, "energy_change_ev": -0.094, "largest_force_left_ev_per_angstrom": 0.018}, "structure_from_the_learned_potential": {"cubic_cell_side_angstrom": 10.262, "positions_angstrom": {"Al": [[8.613, 6.49, 7.394], [7.339, 9.121, 3.355], [5.79, 10.121, 6.399], [8.724, 9.671, 7.243], [1.052, 5.108, 5.754], [9.765, 8.275, 2.485], [0.156, 3.342, 7.357], [4.403, 1.69, 3.064], [1.462, 2.112, 4.629], [7.758, 5.991, 2.984]], "N": [[3.765, 9.398, 0.234], [9.63, 4.948, 6.658], [7.627, 3.081, 5.782], [5.744, 9.172, 2.42], [9.029, 0.227, 8.917]], "O": [[1.87, 4.694, 1.688], [9.547, 1.559, 1.038], [5.816, 2.264, 3.859], [6.021, 6.06, 3.376], [1.669, 6.546, 5.137], [4.332, 7.006, 1.606], [7.227, 5.845, 6.29], [0.038, 5.407, 10.25], [3.678, 1.618, 9.142], [2.486, 5.022, 9.373], [9.088, 8.056, 6.91], [6.904, 9.869, 7.73], [9.511, 7.706, 0.889], [0.1, 2.546, 8.859], [4.298, 6.975, 9.313], [7.993, 5.621, 1.33], [8.438, 0.378, 5.764], [8.241, 6.419, 9.07], [8.297, 7.639, 3.363], [8.638, 1.967, 3.605], [1.76, 3.897, 6.864], [4.984, 3.965, 5.707], [2.275, 9.952, 8.052], [4.206, 9.455, 6.5], [2.977, 2.688, 3.25], [6.551, 9.949, 0.059], [5.451, 1.576, 6.38], [4.761, 4.321, 8.599], [4.868, 1.288, 1.413], [8.57, 4.984, 4.109], [1.357, 0.616, 10.189], [2.04, 7.146, 0.464], [10.219, 2.296, 5.806], [3.852, 0.222, 3.807], [5.011, 4.372, 1.484], [2.508, 1.341, 5.924], [1.072, 8.188, 3.193], [3.623, 5.29, 3.512], [0.766, 1.181, 3.329], [3.704, 7.924, 4.215], [1.329, 4.013, 4.305], [3.59, 6.018, 7.025], [8.9, 9.875, 2.717], [1.759, 9.146, 5.554], [6.143, 9.19, 4.841], [6.893, 1.994, 9.2]], "Si": [[8.72, 1.872, 5.233], [4.79, 5.671, 2.361], [3.79, 5.637, 8.558], [2.706, 10.04, 6.488], [10.136, 1.222, 9.777], [8.24, 4.686, 5.642], [9.607, 1.129, 2.597], [5.24, 9.981, 1.013], [2.445, 4.226, 3.113], [2.792, 0.272, 9.5], [3.581, 7.683, 0.33], [4.737, 9.162, 3.797], [8.949, 6.326, 0.238], [5.999, 2.753, 5.368], [1.994, 7.952, 4.478], [7.35, 0.468, 9.134], [1.581, 5.578, 0.333]], "Y": [[3.64, 2.882, 7.236], [5.298, 2.938, 10.199], [5.018, 6.124, 5.484]]}}, "structure_relaxed_by_dft": {"cubic_cell_side_angstrom": 10.262, "positions_angstrom": {"Al": [[8.609, 6.511, 7.379], [7.343, 9.099, 3.361], [5.799, 10.128, 6.402], [8.717, 9.651, 7.235], [1.044, 5.108, 5.746], [9.766, 8.275, 2.475], [0.149, 3.344, 7.366], [4.417, 1.705, 3.046], [1.454, 2.103, 4.621], [7.758, 5.978, 2.962]], "N": [[3.774, 9.392, 0.232], [9.627, 4.96, 6.655], [7.627, 3.099, 5.771], [5.747, 9.18, 2.435], [9.041, 0.19, 8.913]], "O": [[1.873, 4.726, 1.701], [9.54, 1.547, 1.028], [5.818, 2.323, 3.83], [6.024, 6.029, 3.381], [1.675, 6.555, 5.147], [4.308, 7.02, 1.648], [7.213, 5.85, 6.276], [0.028, 5.417, 10.254], [3.687, 1.597, 9.143], [2.473, 5.034, 9.376], [9.08, 8.052, 6.829], [6.907, 9.839, 7.73], [9.501, 7.722, 0.88], [0.13, 2.512, 8.853], [4.312, 6.945, 9.371], [7.973, 5.625, 1.299], [8.407, 0.392, 5.756], [8.245, 6.452, 9.051], [8.302, 7.624, 3.352], [8.641, 1.978, 3.592], [1.76, 3.908, 6.868], [4.97, 3.961, 5.724], [2.246, 9.948, 8.059], [4.203, 9.502, 6.522], [2.977, 2.69, 3.231], [6.566, 9.907, 0.058], [5.46, 1.58, 6.342], [4.748, 4.294, 8.615], [4.908, 1.278, 1.401], [8.588, 4.999, 4.101], [1.364, 0.588, 10.213], [2.032, 7.159, 0.466], [10.207, 2.298, 5.802], [3.878, 0.253, 3.835], [4.975, 4.395, 1.459], [2.48, 1.347, 5.945], [1.076, 8.193, 3.19], [3.638, 5.272, 3.533], [0.764, 1.162, 3.325], [3.702, 7.955, 4.229], [1.325, 4.007, 4.296], [3.622, 6.029, 7.069], [8.898, 9.878, 2.712], [1.739, 9.147, 5.569], [6.135, 9.176, 4.851], [6.902, 1.955, 9.179]], "Si": [[8.712, 1.882, 5.22], [4.79, 5.666, 2.372], [3.802, 5.622, 8.599], [2.694, 10.044, 6.5], [10.148, 1.192, 9.773], [8.242, 4.704, 5.631], [9.603, 1.13, 2.591], [5.258, 9.964, 1.004], [2.449, 4.227, 3.112], [2.791, 0.26, 9.501], [3.573, 7.677, 0.356], [4.74, 9.186, 3.809], [8.944, 6.349, 0.225], [6.001, 2.767, 5.353], [1.987, 7.966, 4.487], [7.36, 0.431, 9.133], [1.568, 5.593, 0.336]], "Y": [[3.649, 2.875, 7.248], [5.355, 2.94, 10.2], [4.996, 6.116, 5.499]]}}, "run_times": ["a learned potential's quench at 7 K/ps in LAMMPS, 4 melts to a run, 4 runs (399 atoms): 3,030 to 3,105 s each on 4 vCPUs (AMD EPYC).", "a learned potential's quench of 6 small cells in LAMMPS (79 atoms): 215 s on 4 vCPUs (AMD EPYC).", "r²SCAN relaxation, 6 runs (79 to 81 atoms): 35 to 114 s each on 16 vCPUs (Intel Xeon).", "r²SCAN single point, 6 runs (79 to 81 atoms): 6 to 15 s each on 16 vCPUs (Intel Xeon).", "HSE06 single point, 6 runs (79 to 81 atoms): 18 to 27 s each on 16 vCPUs (Intel Xeon)."]}